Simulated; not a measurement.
{"formula": "SrPdPtGe2", "space_group": "P4/nmm", "property": "plasma frequency and Fermi velocity", "method": {"name": "r²SCAN", "program": "The DFT code and BoltzTraP2 26.3.1", "known_error": "In our tests on 28 metals, its plasma frequencies missed the measured ones by 13% in the median and were mostly too high, most of all in the magnets Fe and FeSn, at 1.7 and 2.6 times the measured."}, "notes": ["BoltzTraP2 interpolated the bands from 270 irreducible k-points. The sums over the Fermi surface are at 300 K, without spin–orbit coupling. The plasma frequency is Drude's, unscreened. All electrons are taken to have one mean free path λ, which isn't calculated. Correlations that make electrons heavier are left out."], "values": {"plasma_frequency_eV": 4.61, "rms_fermi_velocity_1e5_m_per_s": 6.0, "resistivity_times_mean_free_path_1e-16_ohm_m2": 14.4, "lowest_plasma_frequency_eV": 2.98, "highest_plasma_frequency_eV": 5.23, "resistivity_times_mean_free_path_along_best_axis_1e-16_ohm_m2": 10.9, "resistivity_times_mean_free_path_along_worst_axis_1e-16_ohm_m2": 39.6}, "structure": {"origin_choice": 2, "cell": {"a": 4.448, "c": 9.952}, "sites": [["Sr", "2c", 0.25, 0.25, 0.2531], ["Pd", "2a", 0.75, 0.25, 0], ["Pt", "2c", 0.25, 0.25, 0.6227], ["Ge", "2b", 0.75, 0.25, 0.5], ["Ge", "2c", 0.25, 0.25, 0.8763]], "relaxed_in": "r²SCAN", "starting_structure": "a guess, made by putting other elements into another crystal's structure, and relaxing or resizing it with learned potentials"}, "ground_state": {"method": "r²SCAN", "program": "dft", "energy_above_hull_meV_per_atom": 0, "magnetic_order": "none"}, "notes_on_the_results": {"notes": ["The plasma frequency is 5.23 eV in the ab plane and 2.98 along c, with a root mean square of 4.61. On their own k-mesh, these sums have 0.44 states per eV and atom at the Fermi level.", "The resistivity times λ is 10.9 × 10⁻¹⁶ Ω m² in the ab plane and 39.6 along c, with a harmonic mean of 14.4."]}, "run_times": {"this_property": ["r²SCAN single point with band energies (10 atoms, 256 k-points, bands at 50 k-points): 23 s on 4 vCPUs (AMD EPYC).", "r²SCAN single point with band energies, 4 runs (10 atoms, 256 k-points): from 13 s (bands at 115 k-points) to 27 s (bands at 320 k-points) on 16 vCPUs (AMD EPYC), summing to 78 s.", "BoltzTraP2, band interpolation and Boltzmann transport, 3 runs (10 atoms, 7 bands): from 5 s (50 irreducible k-points) to 5 s (270 irreducible k-points) on 4 vCPUs (AMD EPYC), summing to 15 s.", "Together these used 23 vCPU-minutes."]}}